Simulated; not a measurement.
{"material": "P-3m1 Er₂O₂Se(0001) on I4₁/amd NbBO₄(100)", "family": "junctions of semiconductors and insulators", "design": {"substrate": "NbBO4", "film": "Er2O2Se", "fit": 1}, "method": "One abrupt interface between two stoichiometric slabs in vacuum, at 0 K, with the film strained to the substrate. Indices are on the axes of each space group's standard setting. Each crystal was relaxed beforehand in r²SCAN+rVV10 in VASP. The learned potential PET-MAD ranked its faces and endings, and with D3 chose the arrangement, and but for magnetic metals and some other magnets set the film's thinning and inner displacements and each slab's far face, which DFT holds as they are. r²SCAN+rVV10 in our DFT code (PAW, 480 eV, dipole correction) relaxed up to 6 Å on each side of the interface, and the same atoms of each slab alone, for up to three pairs of endings. The values are those of the pair with the highest work of separation less the cost of its two cuts, which is the potential's less what the bare slabs gain in DFT. Band edges are those of the unstrained bulk crystals in HSE06, plus any spin–orbit shift from r²SCAN in VASP, lined up by the atoms' potentials in each slab's middle, and followed to the interface along any field there.", "check_against_measurements": {"summary": "The valence offsets were compared with published measurements on 103 pairs, whatever face was measured, and the conduction offsets on 40, many of them derived from measured gaps. They were 0.91 and 0.93 eV off (root mean square). Half of the valence offsets were within 0.38 eV, but 19 missed by over 1 eV, and the worst by 3.9 eV. Sorted afterwards, those with a face that is said to be made neutral by a partly filled plane, or with a warning of a field, did no better than predicting no change, and those with a gap of over 6 eV were about 1.2 eV off. The work and the dipole are unchecked. About a fifth of the library was added after this comparison: most of its magnets, ordered alloys and semimetals, every crystal of over 24 atoms, and those with Pr, Nd or a noble gas.", "properties": {"valence offset": {"bar": "missed, with a mean error in a change of 0.92 eV, against a bar of 0.35 and 1.76 for predicting no change", "least_change_taken_as_resolved": "0.95 eV"}, "conduction offset": {"bar": "missed, with a mean error in a change of 0.70 eV, against a bar of 0.35 and 1.42 for predicting no change", "least_change_taken_as_resolved": "0.95 eV"}}}, "known_limit": "Where our DFT code holds a lanthanide's 4f shell in the core, it uses pslibrary's PAW files with an added f projector. That projector was set by agreement with VASP, so a repeat in VASP isn't wholly independent.", "warnings": ["The 4f electrons of Er are held in the core, as for a trivalent atom, by pslibrary's PAW files with an added f projector that was set by agreement with VASP.", "Nothing tests how far the two crystals would react in time, or whether this interface could be grown. Other faces, endings or oxygen contents can give very different values."], "substrate": {"formula": "NbBO4", "space_group": "I4_1/amd", "lattice_lengths_A": [6.216, 6.216, 5.482], "face": "(100)", "cells_in_the_ending": 1, "outer_planes_before_relaxing": "O₂, Nb₂B₂O₄ at 1.1 Å, O₂ at 2.2 Å", "on_the_relaxed_bare_face": "each element's outermost atom lies at a depth of 0.0 Å for O, 1.0 Å for B and 1.1 Å for Nb", "hse06_gap_eV": 4.3, "r2scan_rvv10_gap_without_spin_orbit_coupling_eV": 3.18, "spin_orbit_coupling_included": true, "bare_ionisation_energy_eV": 8.84, "bare_electron_affinity_eV": 4.53}, "film": {"formula": "Er2O2Se", "space_group": "P-3m1", "lattice_lengths_A": [3.767, 3.767, 6.712], "face": "(0001)", "cells_in_the_ending": 1, "outer_planes_before_relaxing": "O, Er at 0.6 Å, Se at 2.5 Å", "on_the_relaxed_bare_face": "each element's outermost atom lies at a depth of 0.0 Å for O, 0.6 Å for Er and 2.6 Å for Se", "note": "The lattice lengths are the unstrained crystal's, and the bare levels the strained film's.", "hse06_gap_eV": 2.97, "r2scan_rvv10_gap_without_spin_orbit_coupling_eV": 2.5, "spin_orbit_coupling_included": true, "bare_ionisation_energy_eV": 4.96, "bare_electron_affinity_eV": 1.99}, "fit": "6 cells of Er₂O₂Se(0001) on 2 of NbBO₄(100), with [1-100] along [010], in 68.2 Å² and 234 atoms; the film is strained by −3.0% and −4.7% in the plane and +3.1% along its normal", "values": {"valence_offset_eV": 2.91, "conduction_offset_eV": 1.58, "work_of_separation_J_per_m2": 0.92, "shortest_distance_across_A": 2.02, "interface_dipole_eV": -0.97, "alignment": "staggered (type II), with the lower conduction edge in NbBO₄ and the higher valence edge in Er₂O₂Se"}, "standard_errors": {}, "definitions": {"valence_offset_eV": "The film's valence edge less the substrate's.", "conduction_offset_eV": "The film's conduction edge less the substrate's.", "work_of_separation_J_per_m2": "The energy to part the interface into two relaxed slabs, with the film still strained.", "shortest_distance_across_A": "The shortest distance between an atom of the substrate and one of the film.", "interface_dipole_eV": "How far joining raises the film's levels against the substrate's, from where a common vacuum level puts them."}, "search": ["the learned potential PET-MAD, with D3's dispersion, relaxed 32 placings, and has a work of separation of 0.91 J/m² for this one", "NbBO₄ ends, before relaxing and in one cell of its face, in O₂, Nb₂B₂O₄ at 1.1 Å, O₂ at 2.2 Å", "Er₂O₂Se ends, before relaxing and in one cell of its face, in O, Er at 0.6 Å, Se at 2.5 Å", "the potential has no spin, and was given Y in place of Er"], "other_endings": [], "bonding": "shortest distance across 2.02 Å (O–Nb, the film's atom first); contacts within 1.17 times their covalent radii and 0.7 Å of both atoms' shortest: O–Nb 2.9 per nm² at 2.02–2.03 Å, Er–O 5.9 per nm² at 2.29–2.35 Å", "structure": {"cell_A": [[0.0, 6.216, 0.0], [-10.964, 0.0, 0.0], [0.0, 0.0, 51.84]], "symbols": "O O Nb Nb B B O O O O O O O O Nb Nb B B O O O O O O O O Nb Nb B B O O O O O O O O Nb Nb B B O O O O O O O O Nb Nb B B O O O O O O O O Nb Nb B B O O O O O O O O Nb Nb B B O O O O O O O O Nb Nb B B O O O O O O O O Nb Nb B B O O O O O O O O Nb Nb B B O O O O O O O O Nb Nb B B O O O O O O O O Nb Nb B B O O O O O O O Er Se Er O O Er Se Er O O Er Se Er O O Er Se Er O O Er Se Er O O Er Se Er O O Er Se Er O O Er Se Er O O Er Se Er O O Er Se Er O O Er Se Er O O Er Se Er O O Er Se Er O O Er Se Er O O Er Se Er O O Er Se Er O O Er Se Er O O Er Se Er O", "substrate_atoms": 144, "positions_from_the_learned_potential_A": [[-1.08, 3.11, 6.57], [-0.29, 0.0, 6.56], [-4.2, 6.21, 7.69], [-2.65, 3.11, 7.69], [-5.5, 3.1, 7.53], [-1.35, 6.21, 7.53], [-4.49, 2.02, 7.51], [-2.36, 1.08, 7.51], [-4.49, 4.19, 7.51], [-2.36, 5.13, 7.51], [-0.47, 6.21, 8.79], [-0.9, 3.11, 8.79], [-3.71, 6.21, 9.65], [-3.14, 3.11, 9.65], [-1.36, 3.11, 10.77], [-5.49, 0.0, 10.77], [-2.75, 6.22, 10.77], [-4.11, 3.11, 10.77], [-1.79, 5.1, 10.77], [-5.06, 4.22, 10.77], [-1.79, 1.11, 10.77], [-5.06, 2.0, 10.77], [-3.15, 3.11, 11.88], [-3.7, 0.0, 11.88], [-0.96, 3.11, 12.76], [-0.41, 0.0, 12.76], [-4.11, 0.0, 13.87], [-2.74, 3.11, 13.87], [-5.48, 3.11, 13.87], [-1.37, 0.0, 13.87], [-4.52, 2.0, 13.87], [-2.33, 1.11, 13.87], [-4.52, 4.22, 13.87], [-2.33, 5.11, 13.87], [-0.41, 0.0, 14.98], [-0.96, 3.11, 14.98], [-3.7, 0.0, 15.87], [-3.15, 3.11, 15.87], [-1.37, 3.11, 16.98], [-5.48, 0.0, 16.98], [-2.74, 0.0, 16.98], [-4.11, 3.11, 16.98], [-1.78, 5.11, 16.98], [-5.07, 4.22, 16.98], [-1.78, 1.11, 16.98], [-5.07, 2.0, 16.98], [-3.15, 3.11, 18.09], [-3.7, 0.0, 18.09], [-0.96, 3.11, 18.98], [-0.41, 0.0, 18.98], [-4.14, 6.21, 20.12], [-2.78, 3.11, 20.04], [-5.51, 3.11, 20.11], [-1.39, 6.21, 20.05], [-4.54, 2.0, 20.09], [-2.33, 1.1, 20.1], [-4.55, 4.23, 20.07], [-2.33, 5.1, 20.09], [-0.39, 6.18, 21.17], [-0.98, 3.07, 21.16], [-3.7, 6.16, 22.14], [-3.22, 3.17, 22.02], [-1.4, 3.04, 23.05], [-5.43, 0.04, 23.36], [-2.74, 6.2, 23.25], [-4.08, 3.1, 23.22], [-1.75, 5.07, 23.36], [-5.02, 4.24, 23.42], [-1.73, 1.04, 23.08], [-5.1, 2.03, 23.26], [-3.01, 2.87, 24.19], [-3.6, 0.11, 24.37], [-6.57, 3.11, 6.57], [-5.77, 0.0, 6.56], [-9.68, 6.21, 7.69], [-8.14, 3.11, 7.69], [-0.02, 3.1, 7.53], [-6.83, 6.21, 7.53], [-9.97, 2.02, 7.51], [-7.84, 1.08, 7.51], [-9.98, 4.19, 7.51], [-7.84, 5.13, 7.51], [-5.95, 6.21, 8.79], [-6.39, 3.11, 8.79], [-9.2, 6.21, 9.65], [-8.62, 3.11, 9.65], [-6.84, 3.11, 10.77], [-0.01, 0.0, 10.77], [-8.23, 6.22, 10.77], [-9.59, 3.11, 10.77], [-7.28, 5.1, 10.77], [-10.54, 4.22, 10.77], [-7.28, 1.11, 10.77], [-10.54, 2.0, 10.77], [-8.64, 3.11, 11.88], [-9.18, 0.0, 11.88], [-6.44, 3.11, 12.76], [-5.89, 0.0, 12.76], [-9.59, 0.0, 13.87], [-8.22, 3.11, 13.87], [0.0, 3.11, 13.87], [-6.85, 0.0, 13.87], [-10.01, 2.0, 13.87], [-7.81, 1.11, 13.87], [-10.01, 4.22, 13.87], [-7.81, 5.11, 13.87], [-5.89, 0.0, 14.98], [-6.44, 3.11, 14.98], [-9.18, 0.0, 15.87], [-8.64, 3.11, 15.87], [-6.85, 3.11, 16.98], [0.0, 0.0, 16.98], [-8.22, 0.0, 16.98], [-9.59, 3.11, 16.98], [-7.26, 5.11, 16.98], [-10.55, 4.22, 16.98], [-7.26, 1.11, 16.98], [-10.55, 2.0, 16.98], [-8.64, 3.11, 18.09], [-9.18, 0.0, 18.09], [-6.44, 3.11, 18.98], [-5.89, 0.0, 18.98], [-9.56, 6.21, 20.04], [-8.2, 3.11, 20.11], [-10.94, 3.1, 20.05], [-6.83, 0.01, 20.11], [-10.0, 1.99, 20.09], [-7.79, 1.12, 20.07], [-10.0, 4.21, 20.1], [-7.79, 5.11, 20.09], [-5.9, 0.02, 21.24], [-6.44, 3.13, 21.24], [-9.12, 0.05, 22.02], [-8.63, 3.06, 22.14], [-6.91, 3.15, 23.36], [-10.94, 6.15, 23.06], [-8.26, 6.21, 23.22], [-9.6, 3.09, 23.24], [-7.24, 5.14, 23.27], [-10.61, 4.15, 23.09], [-7.32, 1.13, 23.41], [-10.58, 1.96, 23.35], [-8.73, 3.21, 24.37], [-9.32, 5.99, 24.19], [-10.71, 1.67, 45.28], [-1.58, 0.65, 44.62], [-10.71, 5.83, 42.58], [-10.72, 1.68, 40.54], [-1.58, 0.66, 39.9], [-10.71, 1.67, 38.21], [-1.58, 0.65, 37.6], [-10.71, 5.83, 35.59], [-10.71, 1.69, 33.59], [-1.58, 0.66, 32.98], [-10.71, 1.67, 31.29], [-1.57, 0.65, 30.64], [-10.68, 5.82, 28.67], [-10.7, 1.77, 26.77], [-1.4, 0.7, 25.94], [-3.4, 1.67, 45.28], [-5.23, 0.65, 44.62], [-3.4, 5.83, 42.58], [-3.41, 1.68, 40.54], [-5.23, 0.66, 39.9], [-3.4, 1.67, 38.21], [-5.23, 0.65, 37.6], [-3.4, 5.83, 35.59], [-3.4, 1.69, 33.59], [-5.23, 0.66, 32.98], [-3.4, 1.67, 31.29], [-5.23, 0.65, 30.64], [-3.47, 5.94, 28.58], [-3.33, 1.65, 26.11], [-5.77, 0.26, 25.41], [-1.58, 4.78, 45.28], [-3.4, 3.76, 44.62], [-1.58, 2.72, 42.58], [-1.58, 4.79, 40.54], [-3.4, 3.77, 39.9], [-1.58, 4.78, 38.21], [-3.4, 3.76, 37.6], [-1.58, 2.72, 35.59], [-1.58, 4.79, 33.59], [-3.4, 3.77, 32.98], [-1.58, 4.78, 31.29], [-3.4, 3.76, 30.62], [-1.61, 2.71, 28.67], [-1.58, 4.88, 26.77], [-3.35, 3.79, 26.34], [-7.06, 1.67, 45.28], [-8.89, 0.65, 44.62], [-7.06, 5.83, 42.58], [-7.06, 1.68, 40.54], [-8.89, 0.66, 39.9], [-7.06, 1.67, 38.21], [-8.89, 0.65, 37.6], [-7.06, 5.83, 35.59], [-7.06, 1.69, 33.59], [-8.89, 0.66, 32.98], [-7.06, 1.67, 31.29], [-8.89, 0.65, 30.62], [-7.05, 5.74, 28.56], [-7.1, 1.57, 26.62], [-8.93, 0.68, 26.34], [-5.23, 4.78, 45.28], [-7.06, 3.76, 44.62], [-5.23, 2.72, 42.58], [-5.23, 4.79, 40.54], [-7.06, 3.77, 39.9], [-5.23, 4.78, 38.21], [-7.06, 3.76, 37.6], [-5.23, 2.72, 35.59], [-5.23, 4.79, 33.59], [-7.06, 3.77, 32.98], [-5.23, 4.78, 31.29], [-7.06, 3.76, 30.64], [-5.24, 2.64, 28.56], [-5.2, 4.67, 26.6], [-6.57, 3.37, 25.43], [-8.89, 4.78, 45.28], [-10.71, 3.76, 44.62], [-8.89, 2.72, 42.58], [-8.89, 4.79, 40.54], [-10.71, 3.77, 39.9], [-8.89, 4.78, 38.21], [-10.71, 3.76, 37.6], [-8.89, 2.72, 35.59], [-8.89, 4.79, 33.59], [-10.71, 3.77, 32.98], [-8.89, 4.78, 31.29], [-10.72, 3.76, 30.64], [-8.83, 2.84, 28.58], [-8.95, 4.75, 26.09], [-10.88, 3.81, 25.96]], "relaxed_positions_A": [[-1.08, 3.11, 6.57], [-0.29, 0.0, 6.56], [-4.2, 6.21, 7.69], [-2.65, 3.11, 7.69], [-5.5, 3.1, 7.53], [-1.35, 6.21, 7.53], [-4.49, 2.02, 7.51], [-2.36, 1.08, 7.51], [-4.49, 4.19, 7.51], [-2.36, 5.13, 7.51], [-0.47, 6.21, 8.79], [-0.9, 3.11, 8.79], [-3.71, 6.21, 9.65], [-3.14, 3.11, 9.65], [-1.36, 3.11, 10.77], [-5.49, 0.0, 10.77], [-2.75, 6.22, 10.77], [-4.11, 3.11, 10.77], [-1.79, 5.1, 10.77], [-5.06, 4.22, 10.77], [-1.79, 1.11, 10.77], [-5.06, 2.0, 10.77], [-3.15, 3.11, 11.88], [-3.7, 0.0, 11.88], [-0.96, 3.11, 12.76], [-0.41, 0.0, 12.76], [-4.11, 0.0, 13.87], [-2.74, 3.11, 13.87], [-5.48, 3.11, 13.87], [-1.37, 0.0, 13.87], [-4.52, 2.0, 13.87], [-2.33, 1.11, 13.87], [-4.52, 4.22, 13.87], [-2.33, 5.11, 13.87], [-0.41, 0.0, 14.98], [-0.96, 3.11, 14.98], [-3.7, 0.0, 15.87], [-3.15, 3.11, 15.87], [-1.37, 3.11, 16.98], [-5.48, 0.0, 16.98], [-2.74, 0.0, 16.98], [-4.11, 3.11, 16.98], [-1.78, 5.11, 16.98], [-5.07, 4.22, 16.98], [-1.78, 1.11, 16.98], [-5.07, 2.0, 16.98], [-3.15, 3.11, 18.09], [-3.7, 0.0, 18.09], [-0.96, 3.11, 18.98], [-0.41, 0.0, 18.98], [-4.14, 6.21, 20.13], [-2.77, 3.1, 20.05], [-5.5, 3.12, 20.12], [-1.39, 6.21, 20.06], [-4.54, 2.0, 20.09], [-2.34, 1.1, 20.1], [-4.54, 4.22, 20.07], [-2.33, 5.1, 20.09], [-0.39, 6.18, 21.17], [-0.98, 3.07, 21.17], [-3.7, 6.16, 22.15], [-3.2, 3.17, 22.02], [-1.39, 3.03, 23.07], [-5.43, 0.04, 23.37], [-2.74, 6.2, 23.27], [-4.08, 3.09, 23.21], [-1.75, 5.07, 23.39], [-5.0, 4.24, 23.4], [-1.71, 1.03, 23.08], [-5.1, 2.03, 23.24], [-3.0, 2.85, 24.16], [-3.61, 0.13, 24.4], [-6.57, 3.11, 6.57], [-5.77, 0.0, 6.56], [-9.68, 6.21, 7.69], [-8.14, 3.11, 7.69], [-0.02, 3.1, 7.53], [-6.83, 6.21, 7.53], [-9.97, 2.02, 7.51], [-7.84, 1.08, 7.51], [-9.98, 4.19, 7.51], [-7.84, 5.13, 7.51], [-5.95, 6.21, 8.79], [-6.39, 3.11, 8.79], [-9.2, 6.21, 9.65], [-8.62, 3.11, 9.65], [-6.84, 3.11, 10.77], [-0.01, 0.0, 10.77], [-8.23, 6.22, 10.77], [-9.59, 3.11, 10.77], [-7.28, 5.1, 10.77], [-10.54, 4.22, 10.77], [-7.28, 1.11, 10.77], [-10.54, 2.0, 10.77], [-8.64, 3.11, 11.88], [-9.18, 0.0, 11.88], [-6.44, 3.11, 12.76], [-5.89, 0.0, 12.76], [-9.59, 0.0, 13.87], [-8.22, 3.11, 13.87], [0.0, 3.11, 13.87], [-6.85, 0.0, 13.87], [-10.01, 2.0, 13.87], [-7.81, 1.11, 13.87], [-10.01, 4.22, 13.87], [-7.81, 5.11, 13.87], [-5.89, 0.0, 14.98], [-6.44, 3.11, 14.98], [-9.18, 0.0, 15.87], [-8.64, 3.11, 15.87], [-6.85, 3.11, 16.98], [0.0, 0.0, 16.98], [-8.22, 0.0, 16.98], [-9.59, 3.11, 16.98], [-7.26, 5.11, 16.98], [-10.55, 4.22, 16.98], [-7.26, 1.11, 16.98], [-10.55, 2.0, 16.98], [-8.64, 3.11, 18.09], [-9.18, 0.0, 18.09], [-6.44, 3.11, 18.98], [-5.89, 0.0, 18.98], [-9.56, 6.21, 20.05], [-8.2, 3.11, 20.13], [-10.94, 3.1, 20.06], [-6.83, 0.01, 20.12], [-10.0, 1.99, 20.09], [-7.79, 1.12, 20.07], [-10.0, 4.21, 20.1], [-7.8, 5.11, 20.09], [-5.89, 0.02, 21.24], [-6.44, 3.13, 21.24], [-9.14, 0.06, 22.02], [-8.64, 3.05, 22.15], [-6.9, 3.14, 23.37], [-10.95, 6.14, 23.07], [-8.26, 6.2, 23.2], [-9.6, 3.09, 23.26], [-7.24, 5.13, 23.23], [-10.62, 4.14, 23.08], [-7.33, 1.13, 23.39], [-10.58, 1.96, 23.38], [-8.72, 3.23, 24.39], [-9.34, 5.96, 24.17], [-10.71, 1.66, 45.06], [-1.58, 0.64, 44.41], [-10.71, 5.82, 42.37], [-10.72, 1.67, 40.33], [-1.58, 0.65, 39.69], [-10.71, 1.66, 38.0], [-1.58, 0.64, 37.39], [-10.71, 5.82, 35.38], [-10.71, 1.67, 33.37], [-1.58, 0.65, 32.76], [-10.71, 1.66, 31.07], [-1.57, 0.64, 30.47], [-10.68, 5.81, 28.52], [-10.68, 1.79, 26.66], [-1.36, 0.71, 25.84], [-3.4, 1.66, 45.06], [-5.23, 0.64, 44.41], [-3.4, 5.82, 42.37], [-3.41, 1.67, 40.33], [-5.23, 0.65, 39.69], [-3.4, 1.66, 38.0], [-5.23, 0.64, 37.39], [-3.4, 5.82, 35.38], [-3.4, 1.67, 33.37], [-5.23, 0.65, 32.76], [-3.4, 1.66, 31.07], [-5.24, 0.64, 30.48], [-3.47, 5.93, 28.45], [-3.26, 1.68, 26.12], [-5.83, 0.18, 25.35], [-1.58, 4.77, 45.06], [-3.41, 3.74, 44.41], [-1.58, 2.71, 42.37], [-1.58, 4.78, 40.33], [-3.4, 3.76, 39.69], [-1.58, 4.77, 38.0], [-3.4, 3.75, 37.39], [-1.58, 2.71, 35.38], [-1.58, 4.78, 33.37], [-3.4, 3.76, 32.76], [-1.58, 4.77, 31.07], [-3.4, 3.75, 30.46], [-1.61, 2.7, 28.52], [-1.61, 4.9, 26.66], [-3.36, 3.8, 26.25], [-7.06, 1.66, 45.06], [-8.89, 0.64, 44.41], [-7.06, 5.82, 42.37], [-7.06, 1.67, 40.33], [-8.89, 0.65, 39.69], [-7.06, 1.66, 38.0], [-8.89, 0.64, 37.39], [-7.06, 5.82, 35.38], [-7.06, 1.67, 33.37], [-8.89, 0.65, 32.76], [-7.06, 1.66, 31.07], [-8.89, 0.64, 30.46], [-7.06, 5.72, 28.43], [-7.1, 1.54, 26.56], [-8.93, 0.69, 26.25], [-5.23, 4.77, 45.06], [-7.06, 3.74, 44.41], [-5.23, 2.71, 42.37], [-5.23, 4.78, 40.33], [-7.06, 3.76, 39.69], [-5.23, 4.77, 38.0], [-7.06, 3.75, 37.39], [-5.23, 2.71, 35.38], [-5.23, 4.78, 33.37], [-7.06, 3.76, 32.76], [-5.23, 4.77, 31.07], [-7.06, 3.74, 30.48], [-5.23, 2.62, 28.43], [-5.19, 4.65, 26.54], [-6.5, 3.3, 25.36], [-8.89, 4.77, 45.06], [-10.72, 3.74, 44.41], [-8.89, 2.71, 42.37], [-8.89, 4.78, 40.33], [-10.71, 3.76, 39.69], [-8.89, 4.77, 38.0], [-10.71, 3.75, 37.39], [-8.89, 2.71, 35.38], [-8.89, 4.78, 33.37], [-10.71, 3.76, 32.76], [-8.89, 4.77, 31.07], [-10.72, 3.75, 30.47], [-8.83, 2.82, 28.46], [-9.03, 4.78, 26.11], [-10.94, 3.82, 25.85]], "largest_force_eV_per_A": 0.043}, "notes_on_the_results": {"warnings": ["In the slab of Er₂O₂Se, the elements' potentials have shifted from the bulk's by amounts that differ by 0.40 eV, and their mean places its edges."]}, "run_times": ["structure search with the learned potential PET-MAD and D3 (234 atoms): 754 s on 16 vCPUs (AMD EPYC).", "r²SCAN+rVV10 potentials and edges of a bulk crystal in our DFT code, 2 runs (5 to 12 atoms): 4 to 6 s each on 16 vCPUs (AMD EPYC).", "HSE06 band edges of a bulk crystal in our DFT code (12 atoms): 11 s on 16 vCPUs (AMD EPYC).", "HSE06 band edges of a bulk crystal in our DFT code (5 atoms): 28 s on 16 vCPUs (AMD EPYC).", "r²SCAN+rVV10 relaxation of a slab in our DFT code, 3 runs (90 to 234 atoms): 107 to 1,395 s each on 16 vCPUs (AMD EPYC, Intel Xeon).", "r²SCAN+rVV10 single point of a slab in our DFT code, 3 runs (90 to 234 atoms): 48 to 236 s each on 16 vCPUs (AMD EPYC, Intel Xeon)."]}